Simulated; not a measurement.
{"material": "P4mm BaTiO₃(110) on P4₂/mnm SnO₂(100)", "family": "junctions of semiconductors and insulators", "design": {"substrate": "SnO2", "film": "BaTiO3", "fit": 1}, "method": "One abrupt interface between two stoichiometric slabs in vacuum, at 0 K, with the film strained to the substrate. Each crystal was relaxed beforehand in r²SCAN+rVV10 in VASP. The learned potential PET-MAD ranked its faces and endings, and with D3 chose the arrangement, and but for a ferromagnet set the film's thinning and inner displacements and each slab's far face, which DFT holds as they are. r²SCAN+rVV10 in our DFT code (PAW, 480 eV, dipole correction) relaxed up to 6 Å on each side of the interface, and the same atoms of each slab alone, for up to three pairs of endings. The values are those of the pair with the highest work of separation less what its two cuts cost in the potential. Band edges are those of the unstrained bulk crystals in HSE06, plus any spin–orbit shift from r²SCAN in VASP, lined up by the atoms' potentials in each slab's middle, and followed to the interface along any field there.", "check_against_measurements": {"summary": "The valence offsets were compared with published measurements on 103 pairs, whatever face was measured, and the conduction offsets on 40, many of them derived from measured gaps. They were 0.91 and 0.93 eV off (root mean square). Half of the valence offsets were within 0.38 eV, but 19 missed by over 1 eV, and the worst by 3.9 eV. Sorted afterwards, those with a face that is said to be made neutral by a partly filled plane, or with a warning of a field, did no better than predicting no change, and those with a gap of over 6 eV were about 1.2 eV off. The work and the dipole are unchecked. About a fifth of the library was added after this comparison: most of its magnets, ordered alloys and semimetals, every crystal of over 24 atoms, and those with Pr, Nd or a noble gas.", "properties": {"valence offset": {"bar": "missed, with a mean error in a change of 0.92 eV, against a bar of 0.35 and 1.76 for predicting no change", "least_change_taken_as_resolved": "0.95 eV"}, "conduction offset": {"bar": "missed, with a mean error in a change of 0.70 eV, against a bar of 0.35 and 1.42 for predicting no change", "least_change_taken_as_resolved": "0.95 eV"}}}, "known_limit": "An outer plane is only partly filled on BaTiO₃(110) (which keeps O of a plane of O₂). Such a face's bare levels may be far from a real surface's, and so may the line-up where the crystals hardly bond. The comparison with measurements didn't count these among its partly filled polar planes.", "warnings": ["Nothing tests whether the two crystals would react, or whether this interface could be grown. Other faces, endings or oxygen contents can give very different values."], "substrate": {"formula": "SnO2", "space_group": "P4_2/mnm", "lattice_lengths_A": [4.752, 4.752, 3.205], "face": "(100)", "cells_in_the_ending": 1, "outer_planes_before_relaxing": "O, Sn at 0.9 Å, O at 1.8 Å, O at 2.4 Å", "hse06_gap_eV": 2.85, "spin_orbit_coupling_included": true, "bare_ionisation_energy_eV": 9.28, "bare_electron_affinity_eV": 6.43}, "film": {"formula": "BaTiO3", "space_group": "P4mm", "lattice_lengths_A": [3.976, 3.976, 4.038], "face": "(110)", "cells_in_the_ending": 1, "outer_planes_before_relaxing": "O, BaTiO at 1.4 Å, O₂ at 2.8 Å", "hse06_gap_eV": 3.28, "spin_orbit_coupling_included": true, "bare_ionisation_energy_eV": 6.91, "bare_electron_affinity_eV": 3.62}, "fit": "2 cells of BaTiO₃(110) on 3 of SnO₂(100), with [1-10] along [01-1], in 45.7 Å² and 142 atoms; the film is strained by +3.1% and −2.4% in the plane and +0.1% along its normal", "values": {"valence_offset_eV": 0.58, "conduction_offset_eV": 1.01, "work_of_separation_J_per_m2": 1.5, "shortest_distance_across_A": 2.01, "interface_dipole_eV": -1.8, "alignment": "staggered (type II), with the lower conduction edge in SnO₂ and the higher valence edge in BaTiO₃"}, "standard_errors": {}, "definitions": {"valence_offset_eV": "The film's valence edge less the substrate's.", "conduction_offset_eV": "The film's conduction edge less the substrate's.", "work_of_separation_J_per_m2": "The energy to part the interface into two relaxed slabs, with the film still strained.", "shortest_distance_across_A": "The shortest distance between an atom of the substrate and one of the film.", "interface_dipole_eV": "How far joining raises the film's levels against the substrate's, from where a common vacuum level puts them."}, "search": ["the learned potential PET-MAD, with D3's dispersion, relaxed 32 placings, and has a work of separation of 1.43 J/m² for this one", "SnO₂ ends, before relaxing and in one cell of its face, in O, Sn at 0.9 Å, O at 1.8 Å, O at 2.4 Å", "BaTiO₃ ends, before relaxing and in one cell of its face, in O, BaTiO at 1.4 Å, O₂ at 2.8 Å"], "other_endings": [], "bonding": "shortest distance across 2.01 Å (O–Sn, the film's atom first); contacts within 1.17 times their covalent radii and 0.7 Å of both atoms' shortest: O–Sn 4.4 per nm² at 2.01–2.05 Å, Ti–O 4.4 per nm² at 2.09–2.55 Å, Ba–O 6.6 per nm² at 2.58–3.10 Å", "structure": {"cell_A": [[3.205, 4.752, 0.0], [-6.41, 4.752, 0.0], [0.0, 0.0, 51.84]], "symbols": "O Sn O O Sn O O Sn O O Sn O O Sn O O Sn O O Sn O O Sn O O Sn O O Sn O O Sn O O Sn O O Sn O O Sn O O Sn O O Sn O O Sn O O Sn O O Sn O O Sn O O Sn O O Sn O O Sn O O Sn O O Ba Ti O O O Ba Ti O O O Ba Ti O O O Ba Ti O O O Ba Ti O O O Ba Ti O O O Ba Ti O O O Ba Ti O O O Ba Ti O O O Ba Ti O O O Ba Ti O O O Ba Ti O O O Ba Ti O O O Ba Ti O O", "substrate_atoms": 72, "positions_from_the_learned_potential_A": [[-3.21, 6.48, 6.53], [-1.6, 7.07, 7.56], [-3.2, 8.18, 8.42], [-1.6, 5.72, 9.08], [-3.21, 4.76, 9.97], [-4.81, 3.82, 10.87], [-3.2, 6.2, 11.43], [-1.6, 7.13, 12.34], [-3.2, 8.05, 13.26], [-1.6, 5.68, 13.79], [-3.2, 4.75, 14.71], [-4.81, 3.83, 15.64], [-3.2, 6.2, 16.17], [-1.6, 7.13, 17.09], [-3.2, 8.05, 18.01], [-1.6, 5.68, 18.54], [-3.2, 4.75, 19.47], [-4.81, 3.83, 20.38], [-3.25, 6.19, 20.95], [-1.61, 7.1, 21.77], [-3.19, 8.06, 22.74], [-1.59, 5.69, 23.25], [-3.2, 4.73, 24.01], [-4.68, 3.87, 24.99], [-0.0, 1.73, 6.53], [-4.81, 7.07, 7.56], [0.0, 3.43, 8.42], [-4.81, 5.72, 9.08], [-0.0, 0.01, 9.97], [1.6, 3.82, 10.87], [0.0, 1.45, 11.43], [1.6, 2.38, 12.34], [0.0, 3.3, 13.26], [-4.81, 5.68, 13.79], [0.0, 0.0, 14.71], [1.6, 3.83, 15.64], [-0.0, 1.45, 16.17], [1.6, 2.38, 17.09], [0.0, 3.3, 18.01], [-4.81, 5.68, 18.54], [0.0, 0.0, 19.47], [1.6, 3.85, 20.41], [0.02, 1.45, 20.95], [1.57, 2.44, 21.89], [-0.06, 3.37, 22.84], [-4.83, 5.81, 23.38], [-3.19, 9.4, 24.25], [1.38, 3.65, 25.27], [-0.0, 6.48, 6.53], [-1.6, 2.32, 7.56], [-3.2, 3.43, 8.42], [1.6, 5.72, 9.08], [-0.0, 4.76, 9.97], [-1.6, 3.82, 10.87], [0.0, 6.2, 11.43], [-1.6, 2.38, 12.34], [-3.2, 3.3, 13.26], [1.6, 5.68, 13.79], [-0.0, 4.75, 14.71], [-1.6, 3.83, 15.64], [0.0, 6.2, 16.17], [-1.6, 2.38, 17.09], [-3.2, 3.3, 18.01], [1.6, 5.68, 18.54], [-0.0, 4.75, 19.47], [-1.6, 3.83, 20.4], [0.03, 6.19, 20.92], [-1.57, 2.36, 21.84], [-3.18, 3.25, 22.7], [1.65, 5.7, 23.42], [-0.01, 4.88, 24.36], [-1.82, 4.51, 25.53], [-0.3, 7.28, 45.31], [-4.31, 4.89, 44.23], [-1.04, 6.31, 44.08], [0.38, 4.77, 44.16], [-2.02, 4.76, 42.77], [-0.38, 7.22, 42.66], [-2.73, 7.27, 41.29], [-2.64, 3.72, 41.32], [-1.18, 2.54, 41.33], [-0.37, 7.26, 39.9], [-1.98, 4.88, 39.91], [-4.33, 4.85, 38.49], [-1.08, 6.0, 38.49], [0.39, 4.91, 38.49], [-1.98, 4.88, 37.08], [-0.37, 7.26, 37.09], [-2.73, 7.22, 35.68], [-2.68, 3.62, 35.68], [-1.21, 2.53, 35.68], [-0.37, 7.26, 34.27], [-1.98, 4.88, 34.28], [-4.33, 4.85, 32.86], [-1.08, 6.0, 32.86], [0.39, 4.91, 32.86], [-1.99, 4.83, 31.46], [-0.41, 7.18, 31.46], [-2.74, 7.27, 30.01], [-2.66, 3.73, 30.07], [-1.23, 2.51, 30.04], [-0.4, 7.23, 28.46], [-2.02, 4.84, 28.67], [-4.29, 4.9, 27.3], [-0.96, 6.02, 27.2], [0.38, 4.73, 27.5], [-0.07, 6.46, 25.7], [2.9, 4.9, 45.31], [-1.11, 2.51, 44.23], [2.17, 3.93, 44.08], [-2.82, 7.14, 44.16], [1.18, 2.38, 42.77], [2.82, 4.85, 42.66], [0.48, 4.89, 41.29], [0.57, 1.35, 41.32], [-4.39, 4.91, 41.33], [2.83, 4.88, 39.9], [1.23, 2.51, 39.91], [-1.13, 2.47, 38.49], [2.13, 3.62, 38.49], [-2.82, 7.28, 38.49], [1.23, 2.51, 37.08], [2.83, 4.88, 37.09], [0.48, 4.85, 35.68], [0.52, 1.25, 35.68], [-4.42, 4.91, 35.68], [2.83, 4.88, 34.27], [1.23, 2.51, 34.28], [-1.13, 2.47, 32.86], [2.13, 3.62, 32.86], [-2.82, 7.28, 32.86], [1.21, 2.47, 31.45], [2.8, 4.82, 31.52], [0.5, 4.86, 30.09], [0.53, 1.31, 30.01], [-4.4, 4.84, 30.09], [2.83, 4.82, 28.7], [1.2, 2.36, 28.66], [-1.14, 2.57, 27.19], [2.17, 3.87, 27.14], [-2.94, 7.29, 27.11], [-0.18, 0.53, 26.16]], "relaxed_positions_A": [[-3.21, 6.48, 6.53], [-1.6, 7.07, 7.56], [-3.2, 8.18, 8.42], [-1.6, 5.72, 9.08], [-3.21, 4.76, 9.97], [-4.81, 3.82, 10.87], [-3.2, 6.2, 11.43], [-1.6, 7.13, 12.34], [-3.2, 8.05, 13.26], [-1.6, 5.68, 13.79], [-3.2, 4.75, 14.71], [-4.81, 3.83, 15.64], [-3.2, 6.2, 16.17], [-1.6, 7.13, 17.09], [-3.2, 8.05, 18.01], [-1.6, 5.68, 18.54], [-3.2, 4.75, 19.47], [-4.81, 3.81, 20.36], [-3.25, 6.19, 20.94], [-1.61, 7.1, 21.77], [-3.19, 8.09, 22.71], [-1.6, 5.7, 23.24], [-3.21, 4.72, 24.0], [-4.69, 3.85, 24.96], [-0.0, 1.73, 6.53], [-4.81, 7.07, 7.56], [0.0, 3.43, 8.42], [-4.81, 5.72, 9.08], [-0.0, 0.01, 9.97], [1.6, 3.82, 10.87], [0.0, 1.45, 11.43], [1.6, 2.38, 12.34], [0.0, 3.3, 13.26], [-4.81, 5.68, 13.79], [0.0, 0.0, 14.71], [1.6, 3.83, 15.64], [0.0, 1.45, 16.17], [1.6, 2.38, 17.09], [0.0, 3.3, 18.01], [-4.81, 5.68, 18.54], [0.0, 0.0, 19.47], [1.6, 3.84, 20.39], [0.02, 1.45, 20.94], [1.57, 2.45, 21.89], [-0.06, 3.38, 22.83], [-4.83, 5.82, 23.37], [-3.21, 9.38, 24.26], [1.45, 3.63, 25.21], [-0.0, 6.48, 6.53], [-1.6, 2.32, 7.56], [-3.2, 3.43, 8.42], [1.6, 5.72, 9.08], [-0.0, 4.76, 9.97], [-1.6, 3.82, 10.87], [0.0, 6.2, 11.43], [-1.6, 2.38, 12.34], [-3.2, 3.3, 13.26], [1.6, 5.68, 13.79], [0.0, 4.75, 14.71], [-1.6, 3.83, 15.64], [0.0, 6.2, 16.17], [-1.6, 2.38, 17.09], [-3.2, 3.3, 18.01], [1.6, 5.68, 18.54], [0.0, 4.75, 19.47], [-1.6, 3.82, 20.38], [0.03, 6.19, 20.91], [-1.57, 2.35, 21.85], [-3.18, 3.27, 22.66], [1.64, 5.72, 23.42], [-0.02, 4.88, 24.39], [-1.81, 4.43, 25.46], [-0.23, 7.3, 45.29], [-4.24, 4.91, 44.21], [-0.97, 6.33, 44.06], [0.45, 4.78, 44.14], [-1.95, 4.78, 42.75], [-0.31, 7.24, 42.64], [-2.66, 7.29, 41.27], [-2.57, 3.74, 41.3], [-1.11, 2.55, 41.3], [-0.3, 7.28, 39.87], [-1.91, 4.9, 39.88], [-4.26, 4.87, 38.47], [-1.01, 6.02, 38.47], [0.46, 4.92, 38.47], [-1.91, 4.9, 37.06], [-0.3, 7.28, 37.07], [-2.66, 7.24, 35.66], [-2.61, 3.64, 35.66], [-1.14, 2.55, 35.66], [-0.3, 7.28, 34.24], [-1.91, 4.9, 34.25], [-4.26, 4.87, 32.84], [-1.01, 6.02, 32.84], [0.46, 4.92, 32.84], [-1.91, 4.85, 31.42], [-0.32, 7.23, 31.42], [-2.69, 7.27, 30.01], [-2.62, 3.72, 30.06], [-1.14, 2.51, 30.01], [-0.33, 7.23, 28.49], [-1.93, 4.84, 28.61], [-4.27, 4.87, 27.29], [-1.14, 6.14, 27.23], [0.51, 4.67, 27.47], [-0.1, 6.42, 25.74], [2.97, 4.92, 45.29], [-1.04, 2.53, 44.21], [2.24, 3.95, 44.06], [-2.75, 7.16, 44.14], [1.25, 2.4, 42.75], [2.89, 4.87, 42.64], [0.55, 4.91, 41.27], [0.64, 1.36, 41.3], [-4.32, 4.93, 41.3], [2.9, 4.9, 39.87], [1.3, 2.53, 39.88], [-1.06, 2.49, 38.47], [2.2, 3.64, 38.47], [-2.75, 7.3, 38.47], [1.3, 2.53, 37.06], [2.9, 4.9, 37.07], [0.55, 4.87, 35.66], [0.59, 1.27, 35.66], [-4.35, 4.92, 35.66], [2.9, 4.9, 34.24], [1.3, 2.53, 34.25], [-1.06, 2.49, 32.84], [2.2, 3.64, 32.84], [-2.75, 7.3, 32.84], [1.28, 2.48, 31.41], [2.87, 4.84, 31.48], [0.55, 4.88, 30.04], [0.58, 1.33, 29.99], [-4.32, 4.85, 30.06], [2.91, 4.78, 28.67], [1.29, 2.35, 28.59], [-1.15, 2.56, 27.17], [2.1, 3.91, 27.17], [-2.73, 7.13, 27.1], [-0.15, 0.52, 26.17]], "largest_force_eV_per_A": 0.071}, "run_times": ["structure search with the learned potential PET-MAD and D3 (142 atoms): 427 s on 16 vCPUs (AMD EPYC).", "r²SCAN+rVV10 potentials and edges of a bulk crystal in our DFT code, 2 runs (5 to 6 atoms): 6 to 7 s each on 16 vCPUs (Intel Xeon).", "HSE06 band edges of a bulk crystal in our DFT code, 2 runs (5 to 6 atoms): 5 to 14 s each on 16 vCPUs (AMD EPYC, Intel Xeon).", "r²SCAN+rVV10 relaxation of a slab in our DFT code, 3 runs (70 to 142 atoms): 50 to 755 s each on 16 vCPUs (AMD EPYC).", "r²SCAN+rVV10 single point of a slab in our DFT code, 3 runs (70 to 142 atoms): 36 to 163 s each on 16 vCPUs (AMD EPYC, Intel Xeon)."]}